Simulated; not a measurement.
{"material": "I4/mcm Mo₅Si₃(100) on Pmn2₁ AgCd₂GaS₄(100)", "family": "metals on semiconductors and insulators", "design": {"substrate": "AgCd2GaS4", "film": "Mo5Si3", "fit": 1}, "method": "One abrupt interface between two stoichiometric slabs in vacuum, at 0 K, with the film strained to the substrate. Indices are on the axes of each space group's standard setting. Each crystal was relaxed beforehand in r²SCAN+rVV10 in VASP. The learned potential PET-MAD ranked its faces and endings, and with D3 chose the arrangement, and but for magnetic metals and some other magnets set the film's thinning and inner displacements and each slab's far face, which DFT holds as they are. r²SCAN+rVV10 in our DFT code (PAW, 480 eV, dipole correction) relaxed up to 6 Å on each side of the interface, and the same atoms of each slab alone, for up to three pairs of endings. The values are those of the pair with the highest work of separation less the cost of its two cuts, which is the potential's less what the bare slabs gain in DFT. Band edges are those of the unstrained bulk crystals in HSE06, plus any spin–orbit shift from r²SCAN in VASP, lined up by the atoms' potentials in each slab's middle, and followed to the interface along any field there.", "check_against_measurements": {"summary": "The barriers were compared with published measurements on 249 pairs, whatever face was measured and with a pair's two barriers related by its measured gap, and were 0.45 eV off for electrons and 0.53 for holes (root mean square), with the largest misses on wide gaps. Their differences between two substrates under one metal beat predicting none, though for electrons only narrowly without the gaps of over 5 eV, but those between two metals on one substrate didn't: they were 0.44 eV off against 0.38, though 70% of those measured at 0.2 eV or more had the right sign. The works were compared with those of 62 pairs, mostly from liquid drops on ceramics or glass and then raised by 28% (the median by which the solid metals' calculated surface energies exceed their liquids' measured surface tensions), and were 0.76 J/m² too high on average, most of all on nitrides, SiC and diamond, and their differences were worse than predicting none (1.04 against 0.54 J/m²). The dipole is unchecked. Where two metals' barriers were calculated to differ by 0.65 eV or more, the measured difference was typically a third of that, so a ranking of metals is the calculation's, and may not hold in real contacts. The 25 electron barriers that were calculated at 0.6 eV or less, with 1.5 eV or more for holes, were 0.5 eV too low on average. About a fifth of the library was added after this comparison: most of its magnets, ordered alloys and semimetals, every crystal of over 24 atoms, and those with Pr, Nd or a noble gas. Eleven electron barriers with those metals, seven of them Cr's, were then 0.77 eV off, or 0.43 without Cr on BN, which was 2.2 eV too low. Three more were stopped unfinished.", "properties": {"electron barrier": {"bar": "missed, with an error in a change of substrate of 0.63 eV, against a bar of 0.40 and 1.31 for predicting no change", "least_change_taken_as_resolved": "0.65 eV"}, "hole barrier": {"bar": "missed, with an error in a change of substrate of 0.80 eV, against a bar of 0.40 and 1.71 for predicting no change", "least_change_taken_as_resolved": "0.8 eV"}}, "failed": {"a barrier's change between two metals on one substrate": "an error of 0.44 eV, against a bar of 0.40 and 0.38 for predicting no change", "work of separation": "an error in a change of 1.04 J/m², against a bar of 0.45 and 0.54 for predicting no change"}}, "known_limit": "Against measurements of liquid metals on crystals with a gap, this method's works of separation did worse than predicting no change. They are those of ideal, clean faces, and can be many times the measured ones, above all on diamond, SiC and nitrides.", "warnings": ["Nothing tests how far the two crystals would react in time, or whether this interface could be grown. Other faces, endings or oxygen contents can give very different values."], "caution": "Some of these results are doubtful; see the notes after them.", "substrate": {"formula": "AgCd2GaS4", "space_group": "Pmn2_1", "lattice_lengths_A": [8.135, 6.902, 6.609], "face": "(100)", "cells_in_the_ending": 1, "outer_planes_before_relaxing": "AgGaS₂, Cd₂S₂ at 2.0 Å", "on_the_relaxed_bare_face": "each element's outermost atom lies at a depth of 0.0 Å for S, 0.7 Å for Ag, 0.7 Å for Ga and 2.1 Å for Cd", "hse06_gap_eV": 2.23, "r2scan_rvv10_gap_without_spin_orbit_coupling_eV": 1.56, "spin_orbit_coupling_included": true, "bare_ionisation_energy_eV": 6.6, "bare_electron_affinity_eV": 4.38}, "film": {"formula": "Mo5Si3", "space_group": "I4/mcm", "lattice_lengths_A": [9.634, 9.634, 4.892], "face": "(100)", "cells_in_the_ending": 1, "outer_planes_before_relaxing": "Mo₂, Mo₂Si₂ at 0.7 Å, Mo₂ at 1.5 Å, Si₂ at 2.4 Å", "on_the_relaxed_bare_face": "each element's outermost atom lies at a depth of 0.0 Å for Mo and 0.2 Å for Si", "note": "The lattice lengths are the unstrained crystal's, and the bare levels the strained film's.", "bare_work_function_eV": 4.27}, "fit": "2 cells of Mo₅Si₃(100) on 2 of AgCd₂GaS₄(100), with [010] along [01-1], in 91.2 Å² and 192 atoms; the film is strained by +0.7% and −3.9% in the plane and +1.2% along its normal", "values": {"electron_barrier_eV": 0.21, "hole_barrier_eV": 2.01, "work_of_separation_J_per_m2": 2.14, "shortest_distance_across_A": 2.41, "interface_dipole_eV": -0.33}, "standard_errors": {"electron_barrier_eV": 0.2, "hole_barrier_eV": 0.2, "interface_dipole_eV": 0.2}, "definitions": {"electron_barrier_eV": "The substrate's conduction edge less the Fermi level.", "hole_barrier_eV": "The Fermi level less the substrate's valence edge.", "work_of_separation_J_per_m2": "The energy to part the interface into two relaxed slabs, with the film still strained.", "shortest_distance_across_A": "The shortest distance between an atom of the substrate and one of the film.", "interface_dipole_eV": "How far joining raises the film's levels against the substrate's, from where a common vacuum level puts them.", "standard_errors": "Rough allowances for tied endings, a field in a slab, charge in r²SCAN's bands or a semimetal's gap on the k-mesh. They aren't statistical, and leave out the method's own error."}, "search": ["the learned potential PET-MAD, with D3's dispersion, relaxed 96 placings of 6 pairs of endings, and has a work of separation of 2.29 J/m² for this one", "AgCd₂GaS₄ ends, before relaxing and in one cell of its face, in AgGaS₂, Cd₂S₂ at 2.0 Å", "Mo₅Si₃ ends, before relaxing and in one cell of its face, in Mo₂, Mo₂Si₂ at 0.7 Å, Mo₂ at 1.5 Å, Si₂ at 2.4 Å"], "other_endings": ["in the same DFT with AgCd₂GaS₄ ending in Cd₂S₂, AgGaS₂ at 2.2 Å, which ranks 0.20 J/m² behind: electron barrier 0.58 eV, hole barrier 1.64 eV, dipole −0.65 eV and work of separation 1.94 J/m², with a bare ionisation energy of 6.56 eV for AgCd₂GaS₄ and Mo–S nearest across (its joined cell's furthest atom, of S, moved 2.00 Å; less sure, for a rearranged joined cell and the start of a reaction or of mixing)", "in the same DFT with AgCd₂GaS₄ ending in Cd₂S₂, AgGaS₂ at 2.2 Å and Mo₅Si₃ ending in Mo₂, Si₂ at 1.0 Å, Mo₂ at 1.9 Å, Mo₂Si₂ at 2.7 Å, which ranks 0.31 J/m² behind: electron barrier 0.84 eV, hole barrier 1.38 eV, dipole −0.97 eV and work of separation 1.64 J/m², with a bare ionisation energy of 6.56 eV for AgCd₂GaS₄, a bare work function of 4.21 eV for Mo₅Si₃ and Mo–S nearest across (its joined cell's furthest atom, of Cd, moved 1.54 Å; less sure, for a rearranged joined cell and the start of a reaction or of mixing)"], "bonding": "shortest distance across 2.41 Å (Mo–S, the film's atom first); contacts within 1.17 times their covalent radii and 0.7 Å of both atoms' shortest: Mo–S 13.2 per nm² at 2.41–2.94 Å, Si–Ag 2.2 per nm² at 2.52–2.90 Å, Mo–Ga 6.6 per nm² at 2.62–2.87 Å, Mo–Ag 6.6 per nm² at 2.85–2.99 Å", "structure": {"cell_A": [[6.609, 6.902, 0.0], [-6.609, 6.902, 0.0], [0.0, 0.0, 51.2]], "symbols": "S Cd Cd S Ag Ga S S S Cd Cd S Ag Ga S S S Cd Cd S Ag Ga S S S Cd Cd S Ag Ga S S S Cd Cd S Ag Ga S S S Cd Cd S Ag Ga S S S Cd Cd S Ag Ga S S S Cd Cd S Ag Ga S S S Cd Cd S Ag Ga S S S Cd Cd S Ag Ga S S S Cd Cd S Ag Ga S S S Cd Cd S Ag Ga S S Si Si Mo Mo Mo Mo Si Si Mo Mo Mo Mo Si Si Mo Mo Si Si Mo Mo Mo Mo Si Si Mo Mo Mo Mo Si Si Mo Mo Si Si Mo Mo Mo Mo Si Si Mo Mo Mo Mo Si Si Mo Mo Si Si Mo Mo Mo Mo Si Si Mo Mo Mo Mo Si Si Mo Mo Si Si Mo Mo Mo Mo Si Si Mo Mo Mo Mo Si Si Mo Mo Si Si Mo Mo Mo Mo Si Si Mo Mo Mo Mo Si Si Mo Mo", "substrate_atoms": 96, "positions_from_the_learned_potential_A": [[2.68, 4.9, 6.57], [-3.07, 9.73, 7.5], [0.46, 4.5, 7.42], [-0.67, 9.18, 7.13], [3.23, 5.63, 8.91], [0.04, 1.25, 9.01], [-0.77, 12.91, 9.02], [-4.27, 8.11, 9.01], [-0.72, 9.16, 10.92], [0.03, 4.69, 11.03], [-3.26, 9.12, 11.09], [2.58, 4.65, 11.18], [0.01, 1.11, 13.09], [3.32, 5.69, 13.09], [-4.07, 7.83, 13.09], [-1.02, 12.58, 13.09], [2.57, 4.67, 14.98], [-3.27, 9.15, 15.1], [0.03, 4.66, 15.14], [-0.74, 9.14, 15.26], [3.31, 5.79, 17.15], [0.01, 1.21, 17.15], [-0.76, 12.88, 17.15], [-4.32, 8.13, 17.15], [-0.74, 9.14, 19.05], [0.03, 4.66, 19.16], [-3.27, 9.15, 19.21], [2.57, 4.67, 19.32], [0.01, 1.11, 21.22], [3.32, 5.69, 21.22], [-4.07, 7.83, 21.22], [-1.02, 12.58, 21.22], [2.57, 4.67, 23.12], [-3.27, 9.15, 23.23], [0.03, 4.66, 23.28], [-0.74, 9.14, 23.39], [3.39, 5.93, 25.12], [0.07, 1.28, 25.3], [-0.72, 12.95, 25.22], [-4.26, 8.17, 25.4], [-0.78, 9.18, 27.17], [0.03, 4.73, 27.46], [-3.34, 9.19, 27.52], [2.52, 4.67, 27.14], [-0.88, 1.19, 29.64], [3.16, 5.58, 29.1], [-3.71, 8.56, 30.15], [-1.08, 12.56, 28.91], [-3.92, 4.9, 6.57], [3.54, 9.73, 7.5], [0.46, 11.41, 7.42], [-0.67, 2.27, 7.13], [-3.38, 5.63, 8.91], [0.04, 8.15, 9.01], [-0.77, 6.01, 9.02], [2.34, 8.11, 9.01], [-0.72, 2.26, 10.92], [0.03, 11.6, 11.03], [3.35, 9.12, 11.09], [-4.03, 4.65, 11.18], [0.01, 8.01, 13.09], [-3.29, 5.69, 13.09], [2.54, 7.83, 13.09], [-1.02, 5.68, 13.09], [-4.04, 4.67, 14.98], [3.33, 9.15, 15.1], [0.03, 11.56, 15.14], [-0.74, 2.24, 15.26], [-3.3, 5.79, 17.15], [0.01, 8.12, 17.15], [-0.76, 5.97, 17.15], [2.29, 8.13, 17.15], [-0.74, 2.24, 19.05], [0.03, 11.56, 19.16], [3.33, 9.15, 19.21], [-4.04, 4.67, 19.32], [0.01, 8.01, 21.22], [-3.29, 5.69, 21.22], [2.54, 7.83, 21.22], [-1.02, 5.68, 21.22], [-4.04, 4.67, 23.12], [3.33, 9.15, 23.23], [0.03, 11.56, 23.28], [-0.74, 2.24, 23.39], [-3.25, 5.87, 25.16], [-0.02, 8.11, 25.29], [-0.73, 5.95, 25.38], [2.26, 8.19, 25.27], [-0.65, 2.31, 27.24], [0.25, 11.53, 27.03], [3.46, 9.54, 26.98], [-3.95, 4.91, 27.62], [0.45, 8.76, 29.28], [-4.22, 4.6, 29.95], [2.85, 7.95, 28.87], [-0.43, 5.14, 30.16], [-2.72, 9.89, 44.62], [4.57, 6.81, 44.63], [-4.27, 8.02, 43.94], [-0.44, 1.74, 43.94], [-0.41, 8.72, 43.52], [-1.03, 11.44, 43.53], [-2.04, 6.88, 43.14], [-5.98, 6.35, 43.14], [1.6, 10.76, 42.14], [-3.02, 9.38, 42.13], [-4.01, 6.62, 41.43], [0.95, 1.44, 41.42], [-0.71, 10.08, 41.39], [4.25, 4.9, 41.41], [1.92, 4.19, 40.68], [-0.04, 12.5, 40.68], [-1.01, 1.15, 39.78], [-3.71, 8.63, 39.77], [3.92, 6.28, 39.25], [-2.04, 10.42, 39.25], [-5.34, 6.96, 38.74], [-2.69, 6.28, 38.75], [-0.42, 12.11, 38.19], [-1.0, 8.03, 38.19], [-3.35, 9.03, 37.31], [1.93, 11.11, 37.31], [4.25, 4.89, 36.56], [-0.71, 10.07, 36.56], [0.94, 1.44, 36.56], [-4.01, 6.62, 36.56], [0.29, 12.84, 35.83], [1.6, 3.85, 35.82], [-2.66, 9.78, 34.93], [4.55, 6.9, 34.92], [-4.33, 8.02, 34.39], [-0.4, 1.78, 34.4], [-0.39, 8.72, 33.83], [-1.03, 11.42, 33.85], [-2.08, 6.9, 33.4], [-5.97, 6.33, 33.4], [1.6, 10.73, 32.42], [-3.02, 9.37, 32.4], [-4.04, 6.58, 31.76], [0.96, 1.46, 31.8], [-0.71, 10.05, 31.51], [4.25, 4.87, 31.67], [1.93, 4.27, 31.08], [-0.07, 12.46, 31.07], [0.58, 6.44, 44.62], [1.27, 10.27, 44.63], [-0.96, 4.57, 43.94], [-3.75, 5.19, 43.94], [2.9, 5.27, 43.52], [2.27, 7.98, 43.53], [1.26, 3.43, 43.14], [-2.67, 2.9, 43.14], [4.91, 7.31, 42.14], [0.28, 5.93, 42.13], [-0.71, 3.17, 41.43], [-2.36, 4.89, 41.42], [2.59, 6.63, 41.39], [0.94, 8.35, 41.41], [-1.38, 7.64, 40.68], [3.26, 9.05, 40.68], [-4.31, 4.6, 39.78], [-0.41, 5.18, 39.77], [0.62, 9.73, 39.25], [1.27, 6.96, 39.25], [-2.04, 3.51, 38.74], [0.62, 2.82, 38.75], [2.89, 8.66, 38.19], [2.3, 4.58, 38.19], [-0.05, 5.58, 37.31], [5.24, 7.66, 37.31], [0.94, 8.34, 36.56], [2.6, 6.62, 36.56], [-2.36, 4.9, 36.56], [-0.71, 3.17, 36.56], [3.59, 9.39, 35.83], [-1.71, 7.3, 35.83], [0.65, 6.33, 34.93], [1.24, 10.36, 34.91], [-1.02, 4.56, 34.4], [-3.7, 5.23, 34.4], [2.93, 5.24, 33.85], [2.28, 7.99, 33.87], [1.23, 3.46, 33.37], [-2.66, 2.88, 33.39], [4.93, 7.32, 32.41], [0.28, 5.9, 32.43], [-0.73, 3.13, 31.75], [-2.36, 4.88, 31.79], [2.61, 6.61, 31.66], [0.92, 8.3, 31.69], [-1.44, 7.61, 31.15], [3.23, 8.99, 31.05]], "relaxed_positions_A": [[2.68, 4.9, 6.57], [-3.07, 9.73, 7.5], [0.46, 4.5, 7.42], [-0.67, 9.18, 7.13], [3.23, 5.63, 8.91], [0.04, 1.25, 9.01], [-0.77, 12.91, 9.02], [-4.27, 8.11, 9.01], [-0.72, 9.16, 10.92], [0.03, 4.69, 11.03], [-3.26, 9.12, 11.09], [2.58, 4.65, 11.18], [0.01, 1.11, 13.09], [3.32, 5.69, 13.09], [-4.07, 7.83, 13.09], [-1.02, 12.58, 13.09], [2.57, 4.67, 14.98], [-3.27, 9.15, 15.1], [0.03, 4.66, 15.14], [-0.74, 9.14, 15.26], [3.31, 5.79, 17.15], [0.01, 1.21, 17.15], [-0.76, 12.88, 17.15], [-4.32, 8.13, 17.15], [-0.74, 9.14, 19.05], [0.03, 4.66, 19.16], [-3.27, 9.15, 19.21], [2.57, 4.67, 19.32], [0.01, 1.11, 21.22], [3.32, 5.69, 21.22], [-4.07, 7.83, 21.22], [-1.02, 12.58, 21.22], [2.57, 4.67, 23.12], [-3.27, 9.15, 23.23], [0.03, 4.66, 23.28], [-0.74, 9.14, 23.39], [3.4, 5.94, 25.15], [0.09, 1.3, 25.31], [-0.72, 12.97, 25.2], [-4.25, 8.17, 25.39], [-0.79, 9.16, 27.14], [0.03, 4.74, 27.52], [-3.35, 9.18, 27.56], [2.51, 4.65, 27.11], [-0.92, 1.18, 29.65], [3.16, 5.55, 29.11], [-3.71, 8.56, 30.15], [-1.08, 12.51, 28.93], [-3.92, 4.9, 6.57], [3.54, 9.73, 7.5], [0.46, 11.41, 7.42], [-0.67, 2.27, 7.13], [-3.38, 5.63, 8.91], [0.04, 8.15, 9.01], [-0.77, 6.01, 9.02], [2.34, 8.11, 9.01], [-0.72, 2.26, 10.92], [0.03, 11.6, 11.03], [3.35, 9.12, 11.09], [-4.03, 4.65, 11.18], [0.01, 8.01, 13.09], [-3.29, 5.69, 13.09], [2.54, 7.83, 13.09], [-1.02, 5.68, 13.09], [-4.04, 4.67, 14.98], [3.33, 9.15, 15.1], [0.03, 11.56, 15.14], [-0.74, 2.24, 15.26], [-3.3, 5.79, 17.15], [0.01, 8.12, 17.15], [-0.76, 5.97, 17.15], [2.29, 8.13, 17.15], [-0.74, 2.24, 19.05], [0.03, 11.56, 19.16], [3.33, 9.15, 19.21], [-4.04, 4.67, 19.32], [0.01, 8.01, 21.22], [-3.29, 5.69, 21.22], [2.54, 7.83, 21.22], [-1.02, 5.68, 21.22], [-4.04, 4.67, 23.12], [3.33, 9.15, 23.23], [0.03, 11.56, 23.28], [-0.74, 2.24, 23.39], [-3.26, 5.85, 25.21], [-0.03, 8.09, 25.28], [-0.74, 5.93, 25.38], [2.25, 8.17, 25.25], [-0.66, 2.3, 27.23], [0.2, 11.52, 27.02], [3.46, 9.52, 27.0], [-4.0, 4.87, 27.63], [0.4, 8.67, 29.27], [-4.28, 4.57, 29.95], [2.87, 7.95, 28.9], [-0.41, 5.13, 30.14], [-2.71, 9.89, 44.67], [4.59, 6.82, 44.68], [-4.25, 8.02, 43.99], [-0.43, 1.75, 43.99], [-0.39, 8.73, 43.57], [-1.02, 11.44, 43.58], [-2.03, 6.88, 43.19], [-5.97, 6.35, 43.19], [1.61, 10.77, 42.19], [-3.01, 9.39, 42.18], [-4.0, 6.62, 41.47], [0.96, 1.44, 41.47], [-0.7, 10.08, 41.44], [4.26, 4.9, 41.46], [1.94, 4.2, 40.73], [-0.03, 12.5, 40.73], [-1.0, 1.15, 39.82], [-3.7, 8.63, 39.82], [3.93, 6.28, 39.3], [-2.03, 10.42, 39.3], [-5.33, 6.96, 38.79], [-2.68, 6.28, 38.79], [-0.4, 12.11, 38.24], [-0.99, 8.03, 38.24], [-3.34, 9.03, 37.36], [1.95, 11.12, 37.36], [4.26, 4.89, 36.6], [-0.7, 10.07, 36.61], [0.95, 1.45, 36.61], [-4.0, 6.62, 36.61], [0.3, 12.84, 35.87], [1.61, 3.86, 35.84], [-2.64, 9.79, 34.96], [4.55, 6.89, 34.96], [-4.3, 8.03, 34.43], [-0.39, 1.77, 34.46], [-0.42, 8.67, 33.87], [-1.0, 11.44, 33.88], [-2.1, 6.84, 33.4], [-5.94, 6.36, 33.44], [1.6, 10.75, 32.49], [-3.01, 9.35, 32.42], [-4.04, 6.56, 31.73], [0.93, 1.44, 31.8], [-0.68, 10.09, 31.56], [4.26, 4.87, 31.69], [1.96, 4.28, 31.09], [-0.05, 12.51, 31.1], [0.6, 6.44, 44.67], [1.28, 10.27, 44.68], [-0.95, 4.57, 43.99], [-3.73, 5.2, 43.99], [2.91, 5.27, 43.57], [2.28, 7.99, 43.58], [1.27, 3.43, 43.19], [-2.66, 2.9, 43.19], [4.92, 7.32, 42.19], [0.3, 5.94, 42.18], [-0.69, 3.17, 41.47], [-2.35, 4.89, 41.47], [2.61, 6.63, 41.44], [0.95, 8.35, 41.46], [-1.37, 7.65, 40.73], [3.28, 9.05, 40.73], [-4.3, 4.6, 39.82], [-0.4, 5.18, 39.82], [0.63, 9.73, 39.3], [1.28, 6.97, 39.3], [-2.02, 3.51, 38.79], [0.63, 2.83, 38.79], [2.9, 8.66, 38.24], [2.31, 4.58, 38.24], [-0.04, 5.58, 37.36], [5.25, 7.66, 37.36], [0.96, 8.35, 36.6], [2.61, 6.62, 36.61], [-2.35, 4.9, 36.61], [-0.7, 3.17, 36.61], [3.6, 9.39, 35.86], [-1.69, 7.32, 35.83], [0.67, 6.34, 34.96], [1.22, 10.34, 34.96], [-1.0, 4.59, 34.43], [-3.71, 5.2, 34.44], [2.92, 5.24, 33.88], [2.3, 8.02, 33.9], [1.24, 3.44, 33.39], [-2.64, 2.91, 33.42], [4.95, 7.35, 32.44], [0.27, 5.91, 32.44], [-0.71, 3.12, 31.77], [-2.39, 4.86, 31.74], [2.61, 6.62, 31.69], [0.94, 8.32, 31.7], [-1.43, 7.64, 31.2], [3.26, 9.01, 31.09]], "largest_force_eV_per_A": 0.061}, "notes_on_the_results": {"warnings": ["The Fermi level has reached r²SCAN's own conduction band, whose carriers hold it back, so the barriers are less sure. The edges are read just behind the relaxed atoms.", "The joined cell has rearranged, moving an atom of Ga in AgCd₂GaS₄ by 1.6 Å, and another search could end elsewhere.", "The crystals have begun to react or mix, and the values include that. These atoms have lost at least half of their shortest bonds to their own crystal, and are bonded to the other: 2 S of AgCd₂GaS₄ (from Ag to Mo) and 1 Ga of AgCd₂GaS₄ (from S to Mo)."]}, "run_times": ["structure search with the learned potential PET-MAD and D3 (192 atoms): 1,046 s on 16 vCPUs (AMD EPYC).", "r²SCAN+rVV10 potentials and edges of a bulk crystal in our DFT code (16 atoms): 10 s on 16 vCPUs (AMD EPYC).", "HSE06 band edges of a bulk crystal in our DFT code (16 atoms): 14 s on 16 vCPUs (AMD EPYC).", "r²SCAN+rVV10 relaxation of a slab in our DFT code, 7 runs (96 to 192 atoms): 76 to 1,325 s each on 16 vCPUs (Intel Xeon).", "r²SCAN+rVV10 single point of a slab in our DFT code, 3 runs (192 atoms): 458 to 653 s each on 60 vCPUs (Intel Xeon).", "r²SCAN+rVV10 single point of a slab in our DFT code, 4 runs (96 atoms): 148 to 228 s each on 16 vCPUs (Intel Xeon)."]}